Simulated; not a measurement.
{"material": "P-6m2 WN(0001) on C2/m In₂Si₂O₇(110)", "family": "metals on semiconductors and insulators", "design": {"substrate": "In2Si2O7", "film": "WN", "fit": 1}, "method": "One abrupt interface between two stoichiometric slabs in vacuum, at 0 K, with the film strained to the substrate. Indices are on the axes of each space group's standard setting. Each crystal was relaxed beforehand in r²SCAN+rVV10 in VASP. The learned potential PET-MAD ranked its faces and endings, and with D3 chose the arrangement, and but for magnetic metals and some other magnets set the film's thinning and inner displacements and each slab's far face, which DFT holds as they are. r²SCAN+rVV10 in our DFT code (PAW, 480 eV, dipole correction) relaxed up to 6 Å on each side of the interface, and the same atoms of each slab alone, for up to three pairs of endings. The values are those of the pair with the highest work of separation less the cost of its two cuts, which is the potential's less what the bare slabs gain in DFT. Band edges are those of the unstrained bulk crystals in HSE06, plus any spin–orbit shift from r²SCAN in VASP, lined up by the atoms' potentials in each slab's middle, and followed to the interface along any field there.", "check_against_measurements": {"summary": "The barriers were compared with published measurements on 249 pairs, whatever face was measured and with a pair's two barriers related by its measured gap, and were 0.45 eV off for electrons and 0.53 for holes (root mean square), with the largest misses on wide gaps. Their differences between two substrates under one metal beat predicting none, though for electrons only narrowly without the gaps of over 5 eV, but those between two metals on one substrate didn't: they were 0.44 eV off against 0.38, though 70% of those measured at 0.2 eV or more had the right sign. The works were compared with those of 62 pairs, mostly from liquid drops on ceramics or glass and then raised by 28% (the median by which the solid metals' calculated surface energies exceed their liquids' measured surface tensions), and were 0.76 J/m² too high on average, most of all on nitrides, SiC and diamond, and their differences were worse than predicting none (1.04 against 0.54 J/m²). The dipole is unchecked. Where two metals' barriers were calculated to differ by 0.65 eV or more, the measured difference was typically a third of that, so a ranking of metals is the calculation's, and may not hold in real contacts. The 25 electron barriers that were calculated at 0.6 eV or less, with 1.5 eV or more for holes, were 0.5 eV too low on average. About a fifth of the library was added after this comparison: most of its magnets, ordered alloys and semimetals, every crystal of over 24 atoms, and those with Pr, Nd or a noble gas. Eleven electron barriers with those metals, seven of them Cr's, were then 0.77 eV off, or 0.43 without Cr on BN, which was 2.2 eV too low. Three more were stopped unfinished.", "properties": {"electron barrier": {"bar": "missed, with an error in a change of substrate of 0.63 eV, against a bar of 0.40 and 1.31 for predicting no change", "least_change_taken_as_resolved": "0.65 eV"}, "hole barrier": {"bar": "missed, with an error in a change of substrate of 0.80 eV, against a bar of 0.40 and 1.71 for predicting no change", "least_change_taken_as_resolved": "0.8 eV"}}, "failed": {"a barrier's change between two metals on one substrate": "an error of 0.44 eV, against a bar of 0.40 and 0.38 for predicting no change", "work of separation": "an error in a change of 1.04 J/m², against a bar of 0.45 and 0.54 for predicting no change"}}, "known_limit": "Against measurements of liquid metals on crystals with a gap, this method's works of separation did worse than predicting no change. They are those of ideal, clean faces, and can be many times the measured ones, above all on diamond, SiC and nitrides.", "warnings": ["Nothing tests how far the two crystals would react in time, or whether this interface could be grown. Other faces, endings or oxygen contents can give very different values."], "caution": "Some of these results are doubtful; see the notes after them.", "substrate": {"formula": "In2Si2O7", "space_group": "C2/m", "lattice_lengths_A": [6.643, 8.621, 4.704], "face": "(110)", "cells_in_the_ending": 1, "outer_planes_before_relaxing": "O₂, In at 0.4 Å, Si at 0.9 Å, O at 1.6 Å", "on_the_relaxed_bare_face": "each element's outermost atom lies at a depth of 0.0 Å for O, 0.7 Å for In and 0.9 Å for Si", "hse06_gap_eV": 4.78, "r2scan_rvv10_gap_without_spin_orbit_coupling_eV": 3.6, "spin_orbit_coupling_included": true, "bare_ionisation_energy_eV": 8.74, "bare_electron_affinity_eV": 3.97}, "film": {"formula": "WN", "space_group": "P-6m2", "lattice_lengths_A": [2.845, 2.845, 2.888], "face": "(0001)", "cells_in_the_ending": 1, "outer_planes_before_relaxing": "W, N at 1.4 Å, W at 2.9 Å", "on_the_relaxed_bare_face": "each element's outermost atom lies at a depth of 0.0 Å for W and 1.4 Å for N", "note": "The lattice lengths are the unstrained crystal's, and the bare levels the strained film's.", "bare_work_function_eV": 5.36}, "fit": "11 cells of WN(0001) on 3 of In₂Si₂O₇(110), with [10-10] along [001], in 76.1 Å² and 220 atoms; the film is strained by +3.4% and −4.6% in the plane and +0.5% along its normal", "values": {"electron_barrier_eV": 0.4, "hole_barrier_eV": 4.37, "work_of_separation_J_per_m2": 2.32, "shortest_distance_across_A": 2.07, "interface_dipole_eV": 0.99}, "standard_errors": {"electron_barrier_eV": 0.2, "hole_barrier_eV": 0.2, "interface_dipole_eV": 0.2}, "definitions": {"electron_barrier_eV": "The substrate's conduction edge less the Fermi level.", "hole_barrier_eV": "The Fermi level less the substrate's valence edge.", "work_of_separation_J_per_m2": "The energy to part the interface into two relaxed slabs, with the film still strained.", "shortest_distance_across_A": "The shortest distance between an atom of the substrate and one of the film.", "interface_dipole_eV": "How far joining raises the film's levels against the substrate's, from where a common vacuum level puts them.", "standard_errors": "Rough allowances for tied endings, a field in a slab, charge in r²SCAN's bands or a semimetal's gap on the k-mesh. They aren't statistical, and leave out the method's own error."}, "search": ["the learned potential PET-MAD, with D3's dispersion, relaxed 32 placings of 2 pairs of endings, and has a work of separation of 2.14 J/m² for this one", "In₂Si₂O₇ ends, before relaxing and in one cell of its face, in O₂, In at 0.4 Å, Si at 0.9 Å, O at 1.6 Å", "WN ends, before relaxing and in one cell of its face, in W, N at 1.4 Å, W at 2.9 Å"], "other_endings": [], "bonding": "shortest distance across 2.07 Å (W–O, the film's atom first); contacts within 1.17 times their covalent radii and 0.7 Å of both atoms' shortest: W–O 11.8 per nm² at 2.07–2.36 Å, W–In 3.9 per nm² at 2.70–2.88 Å", "structure": {"cell_A": [[4.704, 0.0, 0.0], [-2.203, 16.176, 0.0], [0.0, 0.0, 44.8]], "symbols": "O O In Si O O O Si In O O O O In Si O O O Si In O O O O In Si O O O Si In O O O O In Si O O O Si In O O O O In Si O O O Si In O O O O In Si O O O Si In O O O O In Si O O O Si In O O O O In Si O O O Si In O O O O In Si O O O Si In O O O O In Si O O O Si In O O O O In Si O O O Si In O O O O In Si O O O Si In O O N W N W N W N W N W N W N W N W N W N W N W N W N W N W N W N W N W N W N W N W N W N W N W N W N W N W N W N W N W N W N W N W N W N W N W N W N W N W N W N W N W N W N W N W", "substrate_atoms": 132, "positions_from_the_learned_potential_A": [[2.65, 0.38, 6.86], [4.29, 2.64, 6.64], [0.97, 4.0, 7.32], [3.39, 1.64, 7.58], [2.29, 2.64, 8.33], [4.35, 1.06, 8.76], [0.31, 4.26, 9.28], [0.17, 0.08, 9.94], [1.77, 2.99, 10.39], [2.87, 4.82, 10.72], [1.07, 1.05, 10.9], [3.19, 2.23, 11.95], [0.6, 3.91, 11.95], [2.5, 0.28, 12.38], [4.11, 3.25, 12.83], [3.19, 4.39, 13.57], [0.15, 2.39, 13.97], [1.82, 0.4, 14.38], [0.89, 1.54, 15.12], [2.5, 4.51, 15.57], [4.4, 0.87, 16.0], [1.82, 2.55, 16.0], [3.92, 3.73, 17.13], [2.07, 0.02, 17.13], [3.24, 1.77, 17.56], [0.14, 4.75, 18.01], [-0.05, 0.49, 18.74], [0.88, 3.89, 19.15], [2.55, 1.9, 19.56], [1.63, 3.03, 20.3], [3.97, 0.62, 20.75], [0.43, 2.37, 21.18], [2.55, 4.05, 21.18], [-0.05, 5.27, 22.31], [2.85, 1.46, 22.46], [3.97, 3.3, 22.69], [1.52, 0.86, 23.17], [0.68, 2.06, 23.91], [-0.28, 15.96, 24.33], [3.5, 3.74, 24.7], [2.59, 4.85, 25.44], [0.08, 2.37, 25.93], [1.96, 4.08, 26.74], [3.51, 0.59, 26.23], [1.91, 5.77, 6.86], [3.55, 8.03, 6.64], [0.24, 9.39, 7.32], [2.65, 7.03, 7.58], [1.55, 8.03, 8.33], [3.62, 6.45, 8.76], [-0.42, 9.66, 9.28], [-0.56, 5.47, 9.94], [1.03, 8.38, 10.39], [2.14, 10.22, 10.72], [0.33, 6.44, 10.9], [2.45, 7.63, 11.95], [-0.14, 9.3, 11.95], [1.77, 5.67, 12.38], [3.37, 8.64, 12.83], [2.45, 9.78, 13.57], [-0.58, 7.79, 13.97], [1.08, 5.79, 14.38], [0.16, 6.93, 15.12], [1.77, 9.9, 15.57], [3.67, 6.27, 16.0], [1.08, 7.95, 16.0], [3.19, 9.12, 17.13], [1.33, 5.41, 17.13], [2.5, 7.17, 17.56], [-0.6, 10.14, 18.01], [-0.78, 5.88, 18.74], [0.15, 9.28, 19.15], [1.82, 7.29, 19.56], [0.89, 8.43, 20.3], [3.24, 6.01, 20.75], [-0.3, 7.77, 21.18], [1.82, 9.45, 21.18], [-0.72, 10.67, 22.29], [2.1, 6.88, 22.43], [3.26, 8.71, 22.62], [0.82, 6.29, 23.24], [-0.09, 7.49, 23.87], [1.41, 5.39, 24.48], [2.88, 9.4, 24.54], [1.65, 9.83, 25.48], [-0.83, 8.01, 25.83], [1.24, 8.39, 26.16], [3.4, 6.03, 26.18], [1.18, 11.16, 6.86], [2.82, 13.42, 6.64], [-0.5, 14.78, 7.32], [1.92, 12.43, 7.58], [0.82, 13.43, 8.33], [2.88, 11.84, 8.76], [-1.16, 15.05, 9.28], [-1.3, 10.86, 9.94], [0.3, 13.77, 10.39], [1.4, 15.61, 10.72], [-0.4, 11.83, 10.9], [1.72, 13.02, 11.95], [-0.87, 14.7, 11.95], [1.03, 11.06, 12.38], [2.64, 14.04, 12.83], [1.72, 15.17, 13.57], [-1.32, 13.18, 13.97], [0.35, 11.19, 14.38], [-0.57, 12.32, 15.12], [1.03, 15.3, 15.57], [2.94, 11.66, 16.0], [0.35, 13.34, 16.0], [2.45, 14.52, 17.13], [0.6, 10.8, 17.13], [1.77, 12.56, 17.56], [-1.33, 15.53, 18.01], [-1.52, 11.28, 18.74], [-0.58, 14.68, 19.15], [1.08, 12.68, 19.56], [0.16, 13.82, 20.3], [2.5, 11.4, 20.75], [-1.03, 13.16, 21.18], [1.08, 14.84, 21.18], [-1.54, 16.05, 22.2], [1.41, 12.23, 22.53], [2.51, 14.08, 22.7], [0.1, 11.63, 23.32], [-0.81, 12.83, 23.97], [0.61, 10.73, 24.64], [1.9, 14.54, 24.7], [0.8, 15.49, 25.41], [-1.62, 13.17, 25.93], [0.01, 14.6, 26.56], [2.27, 10.62, 26.77], [1.69, 6.44, 38.16], [3.32, 6.44, 37.03], [1.78, 6.46, 35.5], [3.39, 6.46, 34.13], [1.8, 6.46, 32.69], [3.38, 6.48, 31.22], [1.8, 6.48, 29.75], [3.42, 6.41, 28.3], [1.66, 3.49, 38.16], [3.29, 3.5, 37.03], [1.75, 3.51, 35.5], [3.36, 3.52, 34.13], [1.76, 3.52, 32.69], [3.37, 3.53, 31.26], [1.75, 3.51, 29.93], [3.31, 3.51, 28.39], [-0.67, 4.97, 38.16], [0.96, 4.97, 37.03], [-0.59, 4.99, 35.5], [1.02, 4.99, 34.13], [-0.57, 5.0, 32.69], [1.02, 5.02, 31.25], [-0.58, 5.01, 29.82], [1.06, 4.97, 28.43], [1.64, 0.55, 38.16], [3.27, 0.56, 37.03], [1.73, 0.57, 35.5], [3.33, 0.58, 34.13], [1.74, 0.57, 32.69], [3.34, 0.57, 31.24], [1.77, 0.54, 29.81], [3.36, 0.61, 28.32], [4.0, 2.02, 38.16], [0.93, 2.03, 37.03], [4.09, 2.04, 35.5], [1.0, 2.05, 34.13], [4.1, 2.04, 32.7], [0.99, 2.03, 31.28], [4.08, 2.04, 29.88], [1.0, 2.04, 28.48], [-0.59, 13.79, 38.16], [1.04, 13.8, 37.03], [-0.5, 13.81, 35.5], [1.1, 13.81, 34.13], [-0.49, 13.82, 32.68], [1.1, 13.84, 31.23], [-0.48, 13.78, 29.8], [1.1, 13.82, 28.29], [1.77, 15.26, 38.16], [-1.3, 15.27, 37.03], [1.86, 15.28, 35.5], [-1.23, 15.28, 34.13], [1.88, 15.28, 32.69], [-1.24, 15.27, 31.22], [1.9, 15.3, 29.78], [-1.15, 15.25, 28.37], [-0.62, 10.85, 38.16], [1.01, 10.86, 37.03], [-0.53, 10.87, 35.5], [1.08, 10.87, 34.13], [-0.52, 10.86, 32.7], [1.07, 10.87, 31.27], [-0.54, 10.86, 29.92], [1.05, 10.89, 28.45], [1.75, 12.32, 38.16], [-1.33, 12.33, 37.03], [1.83, 12.34, 35.5], [-1.26, 12.34, 34.13], [1.84, 12.34, 32.71], [-1.27, 12.35, 31.3], [1.82, 12.37, 29.89], [-1.25, 12.32, 28.48], [-0.65, 7.91, 38.16], [0.98, 7.91, 37.03], [-0.56, 7.93, 35.5], [1.05, 7.93, 34.13], [-0.54, 7.92, 32.69], [1.03, 7.91, 31.22], [-0.54, 7.92, 29.75], [1.07, 7.98, 28.29], [1.72, 9.38, 38.16], [3.35, 9.39, 37.03], [1.81, 9.4, 35.5], [3.42, 9.4, 34.13], [1.82, 9.39, 32.69], [3.41, 9.37, 31.23], [1.79, 9.37, 29.86], [3.38, 9.43, 28.36]], "relaxed_positions_A": [[2.65, 0.38, 6.86], [4.29, 2.64, 6.64], [0.97, 4.0, 7.32], [3.39, 1.64, 7.58], [2.29, 2.64, 8.33], [4.35, 1.06, 8.76], [0.31, 4.26, 9.28], [0.17, 0.08, 9.94], [1.77, 2.99, 10.39], [2.87, 4.82, 10.72], [1.07, 1.05, 10.9], [3.19, 2.23, 11.95], [0.6, 3.91, 11.95], [2.5, 0.28, 12.38], [4.11, 3.25, 12.83], [3.19, 4.39, 13.57], [0.15, 2.39, 13.97], [1.82, 0.4, 14.38], [0.89, 1.54, 15.12], [2.5, 4.51, 15.57], [4.4, 0.87, 16.0], [1.82, 2.55, 16.0], [3.92, 3.73, 17.13], [2.07, 0.02, 17.13], [3.24, 1.77, 17.56], [0.14, 4.75, 18.01], [-0.05, 0.49, 18.74], [0.88, 3.89, 19.15], [2.55, 1.9, 19.56], [1.63, 3.03, 20.3], [3.97, 0.62, 20.75], [0.43, 2.37, 21.18], [2.55, 4.05, 21.18], [-0.04, 5.26, 22.29], [2.85, 1.47, 22.42], [4.0, 3.29, 22.73], [1.56, 0.83, 23.18], [0.7, 2.01, 23.92], [-0.16, 15.9, 24.26], [3.55, 3.75, 24.74], [2.62, 4.89, 25.43], [0.16, 2.39, 25.98], [1.91, 4.17, 26.71], [3.54, 0.59, 26.21], [1.91, 5.77, 6.86], [3.55, 8.03, 6.64], [0.24, 9.39, 7.32], [2.65, 7.03, 7.58], [1.55, 8.03, 8.33], [3.62, 6.45, 8.76], [-0.42, 9.66, 9.28], [-0.56, 5.47, 9.94], [1.03, 8.38, 10.39], [2.14, 10.22, 10.72], [0.33, 6.44, 10.9], [2.45, 7.63, 11.95], [-0.14, 9.3, 11.95], [1.77, 5.67, 12.38], [3.37, 8.64, 12.83], [2.45, 9.78, 13.57], [-0.58, 7.79, 13.97], [1.08, 5.79, 14.38], [0.16, 6.93, 15.12], [1.77, 9.9, 15.57], [3.67, 6.27, 16.0], [1.08, 7.95, 16.0], [3.19, 9.12, 17.13], [1.33, 5.41, 17.13], [2.5, 7.17, 17.56], [-0.6, 10.14, 18.01], [-0.78, 5.88, 18.74], [0.15, 9.28, 19.15], [1.82, 7.29, 19.56], [0.89, 8.43, 20.3], [3.24, 6.01, 20.75], [-0.3, 7.77, 21.18], [1.82, 9.45, 21.18], [-0.7, 10.65, 22.21], [2.08, 6.9, 22.37], [3.26, 8.69, 22.64], [0.83, 6.29, 23.22], [-0.09, 7.47, 23.86], [1.49, 5.38, 24.41], [2.87, 9.41, 24.52], [1.61, 9.78, 25.44], [-0.83, 8.06, 25.88], [1.25, 8.32, 26.11], [3.44, 6.06, 26.17], [1.18, 11.16, 6.86], [2.82, 13.42, 6.64], [-0.5, 14.78, 7.32], [1.92, 12.43, 7.58], [0.82, 13.43, 8.33], [2.88, 11.84, 8.76], [-1.16, 15.05, 9.28], [-1.3, 10.86, 9.94], [0.3, 13.77, 10.39], [1.4, 15.61, 10.72], [-0.4, 11.83, 10.9], [1.72, 13.02, 11.95], [-0.87, 14.7, 11.95], [1.03, 11.06, 12.38], [2.64, 14.04, 12.83], [1.72, 15.17, 13.57], [-1.32, 13.18, 13.97], [0.35, 11.19, 14.38], [-0.57, 12.32, 15.12], [1.03, 15.3, 15.57], [2.94, 11.66, 16.0], [0.35, 13.34, 16.0], [2.45, 14.52, 17.13], [0.6, 10.8, 17.13], [1.77, 12.56, 17.56], [-1.33, 15.53, 18.01], [-1.52, 11.28, 18.74], [-0.58, 14.68, 19.15], [1.08, 12.68, 19.56], [0.16, 13.82, 20.3], [2.5, 11.4, 20.75], [-1.03, 13.16, 21.18], [1.08, 14.84, 21.18], [-1.53, 16.05, 22.2], [1.41, 12.22, 22.5], [2.53, 14.08, 22.75], [0.11, 11.59, 23.26], [-0.78, 12.79, 23.93], [0.59, 10.65, 24.54], [1.97, 14.47, 24.77], [0.85, 15.45, 25.42], [-1.49, 13.01, 25.94], [0.01, 14.59, 26.55], [2.13, 10.63, 26.72], [1.71, 6.48, 38.23], [3.34, 6.49, 37.1], [1.8, 6.5, 35.56], [3.4, 6.5, 34.19], [1.8, 6.51, 32.78], [3.36, 6.56, 31.24], [1.77, 6.51, 29.76], [3.43, 6.42, 28.31], [1.68, 3.54, 38.23], [3.31, 3.55, 37.1], [1.77, 3.56, 35.56], [3.38, 3.56, 34.19], [1.76, 3.56, 32.76], [3.36, 3.59, 31.31], [1.72, 3.57, 29.97], [3.27, 3.49, 28.45], [-0.66, 5.01, 38.23], [0.97, 5.02, 37.1], [-0.57, 5.03, 35.56], [1.04, 5.03, 34.19], [-0.58, 5.04, 32.78], [1.0, 5.09, 31.31], [-0.6, 5.07, 29.85], [1.05, 4.96, 28.45], [1.65, 0.6, 38.23], [3.28, 0.6, 37.1], [1.74, 0.62, 35.56], [3.35, 0.62, 34.19], [1.75, 0.62, 32.78], [3.33, 0.55, 31.26], [1.77, 0.53, 29.83], [3.4, 0.61, 28.31], [4.02, 2.07, 38.23], [0.94, 2.08, 37.1], [4.11, 2.09, 35.56], [1.01, 2.09, 34.19], [4.1, 2.09, 32.77], [0.98, 2.05, 31.32], [4.03, 2.05, 29.89], [1.0, 2.02, 28.55], [-0.58, 13.83, 38.23], [1.05, 13.84, 37.1], [-0.49, 13.85, 35.56], [1.12, 13.86, 34.19], [-0.48, 13.86, 32.75], [1.13, 13.93, 31.29], [-0.48, 13.87, 29.87], [1.1, 13.83, 28.38], [1.79, 15.3, 38.23], [-1.29, 15.31, 37.1], [1.88, 15.32, 35.56], [-1.22, 15.33, 34.19], [1.88, 15.32, 32.82], [-1.28, 15.35, 31.3], [1.9, 15.36, 29.78], [-1.12, 15.28, 28.4], [-0.6, 10.89, 38.23], [1.02, 10.9, 37.1], [-0.52, 10.91, 35.56], [1.09, 10.92, 34.19], [-0.53, 10.9, 32.76], [1.06, 10.89, 31.31], [-0.55, 10.88, 29.94], [1.05, 10.9, 28.47], [1.76, 12.36, 38.23], [-1.31, 12.37, 37.1], [1.85, 12.38, 35.56], [-1.25, 12.39, 34.19], [1.83, 12.37, 32.78], [-1.27, 12.37, 31.35], [1.8, 12.41, 29.96], [-1.25, 12.41, 28.56], [-0.63, 7.95, 38.23], [1.0, 7.96, 37.1], [-0.54, 7.97, 35.56], [1.06, 7.98, 34.19], [-0.54, 7.97, 32.78], [0.99, 7.93, 31.23], [-0.57, 7.93, 29.71], [1.08, 7.96, 28.29], [1.73, 9.42, 38.23], [3.36, 9.43, 37.1], [1.82, 9.44, 35.56], [3.43, 9.45, 34.19], [1.83, 9.44, 32.78], [3.42, 9.37, 31.26], [1.78, 9.39, 29.85], [3.35, 9.45, 28.35]], "largest_force_eV_per_A": 0.084}, "notes_on_the_results": {"warnings": ["The Fermi level has reached r²SCAN's own conduction band, whose carriers hold it back, so the barriers are less sure. The edges are read just behind the relaxed atoms.", "The joined cell has rearranged, moving an atom of O in In₂Si₂O₇ by 1.3 Å, and another search could end elsewhere."]}, "run_times": ["structure search with the learned potential PET-MAD and D3 (220 atoms): 752 s on 16 vCPUs (AMD EPYC).", "r²SCAN+rVV10 potentials and edges of a bulk crystal in our DFT code (11 atoms): 7 s on 16 vCPUs (AMD EPYC).", "HSE06 band edges of a bulk crystal in our DFT code (11 atoms): 8 s on 16 vCPUs (AMD EPYC).", "r²SCAN+rVV10 relaxation of a slab in our DFT code, 3 runs (88 to 220 atoms): 131 to 2,389 s each on 16 vCPUs (AMD EPYC, Intel Xeon).", "r²SCAN+rVV10 single point of a slab in our DFT code (220 atoms): 216 s on 60 vCPUs (AMD EPYC).", "r²SCAN+rVV10 single point of a slab in our DFT code, 2 runs (88 to 132 atoms): 96 to 97 s each on 16 vCPUs (AMD EPYC, Intel Xeon)."]}